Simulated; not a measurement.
{"property": "nucleation of a metal on a surface: a small cluster, flat against heaped", "metal": "Ru", "atoms": 4, "substrate": "Cu(100)", "series": ["Ru clusters on Cu(100), by the number of atoms", "Clusters of 4 atoms on Cu(100), by the metal", "Clusters of 4 Ru atoms, by the substrate"], "slab": "The slab was cut from the bulk crystal, and its lowest 32 atoms are held. Its cell has 80 atoms.", "method": "Plane-wave PAW DFT, with a dipole correction, a 3×3 k-mesh and 0.15 eV of Gaussian smearing, from which the energies are extrapolated to none. r²SCAN+rVV10 (cutoff 450 eV) chose the structures. RPBE (420 eV) and PBEsol (420 eV) relaxed those again wherever they give a value, with no wider search. Each of these has its own lattice constant. In the DFT code each final energy had a search for lower electronic states with collinear spins, which doesn't try every magnetic order. There is no spin–orbit, zero-point or thermal term, and no vibrations were calculated. The free atom is in each method's lowest state, which needn't be the real atom's.", "search": "The learned potentials PET-MAD-S v1.6.0 and PET-OMat-S v1.0.0 (with D3) relaxed 220 random, grown and altered starts, and any that split or came within 4.3 Å of its periodic image was dropped. r²SCAN+rVV10 at 450 eV on a 2×2 k-mesh shifted off Γ began to relax 11 of their low structures, and went on with 3, of which 2 had the full settings. A potential also chose some of the relaxations' steps, but every structure here ends on DFT's own forces (at most 0.06 eV/Å, or 0.08 in the other relaxed methods).", "definitions": "A cluster is heaped if an atom sits on top of others, or stands over 1.2 Å above one and clearly further from the slab, so an upright one counts. Any other is called flat, and can be tilted, puckered or even three-dimensional. Either may be a saddle. One under which a bond of the slab has parted counts apart, as reacted. Reactions, alloying and defects weren't searched for. But for their difference, the energies are of the lower of flat and heaped, and a positive binding is a gain.", "known_errors": "This method missed our own marks against measurements. In r²SCAN+rVV10, dimers' binding on metals had a median error of 47% (0.09 eV; always guessing the measured median gives 34%), too strong in 6 of 14, with the right sign in 10 of 11 changes over 0.1 eV. Lone atoms' binding, nearly all on metals, had a median error of 26% (0.53 eV; always guessing the measured median gives 15%), too strong in 21 of 26, with the right sign in 48 of 62 changes over 0.1 eV. Whether the flat cluster of six is the lower gave the observed wetting in 50 of 59 pairs, and wrongly said 'wets' in 9 and 'does not wet' in 0, while guessing that metals alone are wetted gets 50. No nitride, silica or passivated face was among these. A search of twice the effort from another seed, on 25 random pairs of this sort, ended over 0.1 eV lower for 8 of 129 structures and as much higher for 1 (by at most 1.2 eV, or 11% of that one's binding against free atoms). It found 6 forms that the first hadn't, and missed 3. With a denser mesh (and a metal one layer thicker) or a wider sheet, the binding per atom of 12 clusters of four against free atoms moved by at most 0.09 eV (2%). Heaped less flat moved by at most 0.11 eV (10% of its mean size), but for one case whose new search missed the lowest heap, by 2.0 eV.", "energies_eV": {"heaped less flat, for the whole cluster (positive if flat is lower)": {"r²SCAN+rVV10": 2.62, "RPBE": 2.11, "PBEsol": 2.55}, "binding per atom, against lone adatoms": {"r²SCAN+rVV10": 1.25, "RPBE": 1.29, "PBEsol": 1.5}, "binding of the last atom, against a lone adatom": {"r²SCAN+rVV10": 2.47, "RPBE": 2.57, "PBEsol": 3.0}, "energy per atom over the bulk metal": {"r²SCAN+rVV10": 1.57, "RPBE": 1.51, "PBEsol": 1.75}, "binding per atom, against free atoms": {"r²SCAN+rVV10": 5.1, "RPBE": 4.47, "PBEsol": 6.02}, "binding against two clusters, of 2 and 2 atoms": {"r²SCAN+rVV10": 2.35, "RPBE": 2.38, "PBEsol": 2.77}}, "agreement_on_the_sign": {"heaped less flat, for the whole cluster (positive if flat is lower)": "all 3 methods agree", "binding per atom, against lone adatoms": "all 3 methods agree"}, "changes_of_form": ["The methods' values for the heaped cluster are of unlike magnetic states, whose atoms' moments sum to 6.2 μB in r²SCAN+rVV10, 2.1 μB in RPBE and 1.6 μB in PBEsol."], "structures_in_r²SCAN+rVV10": {"surface_cell_ang": [[10.07, 0.0], [0.0, 10.07]], "flat": {"shape": "planar", "raised_atoms": 0, "distances_between_neighbours_ang": [2.36, 2.36, 2.36, 2.36], "each_atom's_nearest_in_the_slab_ang": ["Cu 2.56, Cu 2.56, Cu 2.58, Cu 2.59", "Cu 2.56, Cu 2.56, Cu 2.58, Cu 2.59", "Cu 2.56, Cu 2.56, Cu 2.58, Cu 2.59", "Cu 2.56, Cu 2.56, Cu 2.58, Cu 2.59"], "heights_over_the_clean_slab's_highest_atom_but_H_ang": [1.82, 1.82, 1.82, 1.82], "largest_move_of_a_slab_atom_but_H_ang": 0.15, "bader_charge_e": -0.17, "atoms'_Hirshfeld_moments_muB": [1.4, 1.4, 1.4, 1.4], "moment_of_the_cell_muB": 6.2, "work_function_eV": 4.44, "binding_within_the_cluster_lifted_off_and_frozen_eV": 10.12, "binding_of_that_frozen_cluster_to_the_slab_eV": 10.28, "distance_to_its_periodic_image_ang": 7.7, "atoms_from_its_middle_ang": ["Ru -1.18 -1.18 0.00", "Ru 1.18 -1.18 0.00", "Ru -1.18 1.18 0.00", "Ru 1.18 1.18 0.00"], "nearest_slab_atoms_ang": ["Cu -2.57 0.00 -1.80", "Cu 0.00 -2.57 -1.80", "Cu 2.57 0.00 -1.80", "Cu 0.00 2.57 -1.80", "Cu 0.00 0.00 -1.97", "Cu -2.52 -2.52 -1.76", "Cu 2.52 2.52 -1.76", "Cu -2.52 2.52 -1.76", "Cu 2.52 -2.52 -1.76"]}, "heaped": {"shape": "planar", "raised_atoms": 1, "distances_between_neighbours_ang": [2.26, 2.32, 2.34, 2.69], "each_atom's_nearest_in_the_slab_ang": ["Cu 2.48, Cu 2.48, Cu 2.50, Cu 2.50", "Cu 2.51, Cu 2.51, Cu 2.53, Cu 2.53", "Cu 2.48, Cu 2.48, Cu 2.51, Cu 2.51", "Cu 3.72"], "heights_over_the_clean_slab's_highest_atom_but_H_ang": [1.66, 1.75, 1.72, 3.56], "largest_move_of_a_slab_atom_but_H_ang": 0.17, "bader_charge_e": -0.17, "atoms'_Hirshfeld_moments_muB": [0.9, 1.6, 1.4, 2.2], "moment_of_the_cell_muB": 6.4, "work_function_eV": 4.14, "binding_within_the_cluster_lifted_off_and_frozen_eV": 8.69, "binding_of_that_frozen_cluster_to_the_slab_eV": 9.08, "distance_to_its_periodic_image_ang": 5.1, "atoms_from_its_middle_ang": ["Ru 0.43 0.01 -0.51", "Ru 2.76 0.01 -0.42", "Ru -2.25 0.01 -0.45", "Ru -0.94 -0.03 1.38"], "nearest_slab_atoms_ang": ["Cu 1.63 -1.41 -2.16", "Cu 1.63 1.43 -2.16", "Cu -3.51 -1.31 -2.13", "Cu -3.51 1.34 -2.13", "Cu -0.94 -1.38 -2.08", "Cu -0.94 1.40 -2.08", "Cu 4.11 -1.28 -2.11", "Cu 4.11 1.30 -2.12", "Cu 0.32 0.01 -3.82", "Cu -2.19 0.01 -3.84"]}}, "lone_adatom": {"binding_against_the_free_atom_eV": {"r²SCAN+rVV10": 3.85, "RPBE": 3.18, "PBEsol": 4.52}, "in_r²SCAN+rVV10": {"each_atom's_nearest_in_the_slab_ang": ["Cu 2.44, Cu 2.44, Cu 2.44, Cu 2.44"], "heights_over_the_clean_slab's_highest_atom_but_H_ang": [1.62], "largest_move_of_a_slab_atom_but_H_ang": 0.08, "bader_charge_e": -0.03, "atoms'_Hirshfeld_moments_muB": [2.2], "moment_of_the_cell_muB": 2.2, "work_function_eV": 4.33}}, "free_atom's_unpaired_electrons": {"r²SCAN+rVV10": 4.0, "RPBE": 4.0, "PBEsol": 4.0}, "bulk_metal_cohesive_energy_eV": {"r²SCAN+rVV10": 6.67, "RPBE": 5.98, "PBEsol": 7.77}, "clean_slab_in_r²SCAN+rVV10": {"work_function_eV": 4.6}, "other_runs": "Those of the lone adatom, the clean slab and the other references are in this pair's record of two atoms, and each smaller cluster's in its own.", "run_times": ["search for a cluster's structures on the learned potential PET-MAD-S v1.6.0 (84 atoms): 1,139 s on 8 vCPUs (AMD EPYC).", "search for a cluster's structures on the learned potential PET-OMat-S v1.0.0 (84 atoms): 339 s on 8 vCPUs (Intel Xeon).", "r²SCAN+rVV10 points of a first look at a cluster (first steps chosen on PET-MAD-S v1.6.0, corrected to them), in the DFT code, 8 runs (84 atoms): 269 to 589 s each on 8 vCPUs (AMD EPYC, Intel Xeon).", "r²SCAN+rVV10 points of a first look at a cluster (first steps chosen on PET-OMat-S v1.0.0, corrected to them), in the DFT code, 3 runs (84 atoms): 330 to 409 s each on 8 vCPUs (AMD EPYC).", "r²SCAN+rVV10 points that relax a cluster (first steps chosen on PET-MAD-S v1.6.0, corrected to them), in the DFT code, 2 runs (84 atoms): 320 to 464 s each on 8 vCPUs (AMD EPYC).", "r²SCAN+rVV10 points that relax a cluster, with the search for lower states (first steps chosen on PET-MAD-S v1.6.0, corrected to them), in the DFT code, 2 runs (84 atoms): 1,468 to 2,431 s each on 16 vCPUs (AMD EPYC).", "RPBE points that relax a cluster, with the search for lower states (first steps chosen on PET-MAD-S v1.6.0, corrected to them), in the DFT code, 2 runs (84 atoms): 1,355 to 1,640 s each on 16 vCPUs (AMD EPYC).", "PBEsol points that relax a cluster, with the search for lower states (first steps chosen on PET-MAD-S v1.6.0, corrected to them), in the DFT code, 2 runs (84 atoms): 752 to 790 s each on 16 vCPUs (AMD EPYC).", "r²SCAN+rVV10 single points of a cluster lifted off its slab, with the search for lower states, in the DFT code, 2 runs (4 atoms): 294 to 353 s each on 8 vCPUs (AMD EPYC)."]}